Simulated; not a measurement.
{"material": "I4₁/a ZrGeO₄(001) on Pn-3m SiC₂N₄(100)", "family": "junctions of semiconductors and insulators", "design": {"substrate": "SiC2N4", "film": "ZrGeO4", "fit": 1}, "method": "One abrupt interface between two stoichiometric slabs in vacuum, at 0 K, with the film strained to the substrate. Indices are on the axes of each space group's standard setting. Each crystal was relaxed beforehand in r²SCAN+rVV10 in VASP. The learned potential PET-MAD ranked its faces and endings, and with D3 chose the arrangement, and but for magnetic metals and some other magnets set the film's thinning and inner displacements and each slab's far face, which DFT holds as they are. r²SCAN+rVV10 in our DFT code (PAW, 480 eV, dipole correction) relaxed up to 6 Å on each side of the interface, and the same atoms of each slab alone, for up to three pairs of endings. The values are those of the pair with the highest work of separation less the cost of its two cuts, which is the potential's less what the bare slabs gain in DFT. Band edges are those of the unstrained bulk crystals in HSE06, plus any spin–orbit shift from r²SCAN in VASP, lined up by the atoms' potentials in each slab's middle, and followed to the interface along any field there.", "check_against_measurements": {"summary": "The valence offsets were compared with published measurements on 103 pairs, whatever face was measured, and the conduction offsets on 40, many of them derived from measured gaps. They were 0.91 and 0.93 eV off (root mean square). Half of the valence offsets were within 0.38 eV, but 19 missed by over 1 eV, and the worst by 3.9 eV. Sorted afterwards, those with a face that is said to be made neutral by a partly filled plane, or with a warning of a field, did no better than predicting no change, and those with a gap of over 6 eV were about 1.2 eV off. The work and the dipole are unchecked. About a fifth of the library was added after this comparison: most of its magnets, ordered alloys and semimetals, every crystal of over 24 atoms, and those with Pr, Nd or a noble gas.", "properties": {"valence offset": {"bar": "missed, with a mean error in a change of 0.92 eV, against a bar of 0.35 and 1.76 for predicting no change", "least_change_taken_as_resolved": "0.95 eV"}, "conduction offset": {"bar": "missed, with a mean error in a change of 0.70 eV, against a bar of 0.35 and 1.42 for predicting no change", "least_change_taken_as_resolved": "0.95 eV"}}}, "known_limit": "Our DFT code often warns that a k-mesh, which is shifted off Γ, lacks the crystal's symmetry. For 107 bulk crystals with that warning, the HSE06 gaps were within 0.1 eV of VASP's. Its effect on the slabs is untested.", "warnings": ["Nothing tests how far the two crystals would react in time, or whether this interface could be grown. Other faces, endings or oxygen contents can give very different values."], "caution": "Some of these results are doubtful; see the notes after them.", "substrate": {"formula": "SiC2N4", "space_group": "Pn-3m", "lattice_lengths_A": [6.639, 6.639, 6.639], "face": "(100)", "cells_in_the_ending": 1, "outer_planes_before_relaxing": "N, C at 0.7 Å, N at 1.4 Å, Si at 2.4 Å (the cut goes through a plane of N₂, and leaves it partly filled, with N)", "on_the_relaxed_bare_face": "each element's outermost atom lies at a depth of 0.0 Å for N, 0.4 Å for C and 1.3 Å for Si", "hse06_gap_eV": 5.56, "r2scan_rvv10_gap_without_spin_orbit_coupling_eV": 4.79, "spin_orbit_coupling_included": false, "bare_ionisation_energy_eV": 8.78, "bare_electron_affinity_eV": 3.22}, "film": {"formula": "ZrGeO4", "space_group": "I4_1/a", "lattice_lengths_A": [4.869, 4.869, 10.553], "face": "(001)", "cells_in_the_ending": 1, "outer_planes_before_relaxing": "O₂, ZrGe at 0.9 Å, O₂ at 1.7 Å, O₂ at 2.6 Å", "on_the_relaxed_bare_face": "each element's outermost atom lies at a depth of 0.0 Å for O, 0.8 Å for Ge and 1.0 Å for Zr", "note": "The lattice lengths are the unstrained crystal's, and the bare levels the strained film's.", "hse06_gap_eV": 5.82, "r2scan_rvv10_gap_without_spin_orbit_coupling_eV": 4.63, "spin_orbit_coupling_included": true, "bare_ionisation_energy_eV": 8.87, "bare_electron_affinity_eV": 3.04}, "fit": "2 cells of ZrGeO₄(001) on 1 of SiC₂N₄(100), with [1-10] along [010], in 44.1 Å² and 126 atoms; the film is strained by −3.6% and −3.6% in the plane and +3.4% along its normal", "values": {"valence_offset_eV": -1.44, "conduction_offset_eV": -1.18, "work_of_separation_J_per_m2": 1.05, "shortest_distance_across_A": 1.69, "interface_dipole_eV": -1.36, "alignment": "staggered (type II), with the lower conduction edge in ZrGeO₄ and the higher valence edge in SiC₂N₄"}, "standard_errors": {}, "definitions": {"valence_offset_eV": "The film's valence edge less the substrate's.", "conduction_offset_eV": "The film's conduction edge less the substrate's.", "work_of_separation_J_per_m2": "The energy to part the interface into two relaxed slabs, with the film still strained.", "shortest_distance_across_A": "The shortest distance between an atom of the substrate and one of the film.", "interface_dipole_eV": "How far joining raises the film's levels against the substrate's, from where a common vacuum level puts them."}, "search": ["the learned potential PET-MAD, with D3's dispersion, relaxed 32 placings, and has a work of separation of 1.06 J/m² for this one", "SiC₂N₄ ends, before relaxing and in one cell of its face, in N, C at 0.7 Å, N at 1.4 Å, Si at 2.4 Å (the cut goes through a plane of N₂, and leaves it partly filled, with N)", "ZrGeO₄ ends, before relaxing and in one cell of its face, in O₂, ZrGe at 0.9 Å, O₂ at 1.7 Å, O₂ at 2.6 Å"], "other_endings": [], "bonding": "shortest distance across 1.69 Å (O–Si, the film's atom first); contacts within 1.17 times their covalent radii and 0.7 Å of both atoms' shortest: O–Si 2.3 per nm² at 1.69 Å, Ge–N 2.3 per nm² at 2.06 Å, Zr–N 2.3 per nm² at 2.31 Å", "structure": {"cell_A": [[6.639, 0.0, 0.0], [0.0, 6.639, 0.0], [0.0, 0.0, 51.2]], "symbols": "N C N Si N N C C N N Si N N C C N N Si N N C C N N Si N N C C N N Si N N C C N N Si N C N O O Zr Ge O O O O Zr Ge O O O O Zr Ge O O O O Zr Ge O O O O Zr Ge O O O O Zr Ge O O O O Zr Ge O O O O Zr Ge O O O O Zr Ge O O O O Zr Ge O O O O Zr Ge O O O O Zr Ge O O O O Zr Ge O O O O Zr Ge O O", "substrate_atoms": 42, "positions_from_the_learned_potential_A": [[6.25, 0.35, 6.7], [5.96, 1.15, 7.51], [5.72, 2.09, 8.38], [4.47, 2.38, 9.33], [3.15, 1.41, 9.56], [4.36, 3.82, 10.19], [2.1, 1.26, 10.15], [5.11, 4.78, 10.33], [1.06, 1.09, 10.7], [5.75, 5.76, 10.51], [0.05, 0.04, 11.59], [5.67, 0.97, 12.52], [0.97, 5.67, 12.52], [4.98, 1.66, 13.21], [1.66, 4.98, 13.21], [4.29, 2.35, 13.9], [2.35, 4.29, 13.9], [3.32, 3.32, 14.87], [2.35, 2.35, 15.83], [4.29, 4.29, 15.83], [1.66, 1.66, 16.53], [4.98, 4.98, 16.53], [0.97, 0.97, 17.22], [5.67, 5.67, 17.22], [0.0, 0.0, 18.19], [5.67, 0.97, 19.15], [0.97, 5.67, 19.15], [4.98, 1.66, 19.85], [1.66, 4.98, 19.85], [4.29, 2.35, 20.54], [2.35, 4.29, 20.54], [3.13, 3.13, 21.48], [2.01, 2.01, 22.05], [3.89, 3.87, 22.79], [1.2, 1.53, 22.79], [4.46, 4.86, 23.18], [0.34, 1.06, 23.51], [4.98, 5.87, 23.6], [6.55, 6.2, 24.14], [0.98, 4.96, 23.62], [1.56, 4.5, 24.61], [2.07, 4.19, 25.64], [5.55, 4.09, 44.5], [5.8, 0.96, 44.5], [5.67, 5.84, 43.48], [5.67, 2.52, 43.72], [3.79, 6.08, 42.72], [0.91, 5.61, 42.72], [5.85, 0.55, 41.7], [5.49, 4.5, 41.69], [0.69, 4.18, 40.83], [4.01, 4.18, 40.83], [1.0, 6.04, 39.94], [3.7, 5.65, 39.94], [5.35, 0.66, 39.0], [5.98, 4.38, 39.0], [5.67, 2.52, 38.1], [5.67, 5.84, 38.1], [0.49, 6.16, 37.2], [4.21, 5.53, 37.2], [5.87, 3.87, 36.28], [5.47, 1.18, 36.27], [0.69, 0.86, 35.37], [4.01, 0.86, 35.38], [4.32, 6.04, 34.47], [0.38, 5.64, 34.48], [5.35, 3.98, 33.55], [5.98, 1.06, 33.55], [5.67, 5.84, 32.65], [5.67, 2.52, 32.65], [3.81, 6.16, 31.75], [0.89, 5.53, 31.75], [5.86, 0.55, 30.82], [5.49, 4.51, 30.77], [0.73, 4.16, 29.95], [4.01, 4.16, 29.93], [1.0, 6.01, 29.05], [3.72, 5.62, 29.0], [5.47, 0.61, 28.13], [6.06, 4.44, 27.82], [5.73, 2.48, 27.29], [5.43, 5.88, 27.07], [0.04, 6.2, 25.81], [3.94, 5.83, 26.27], [2.23, 0.77, 44.5], [2.48, 4.28, 44.5], [2.35, 2.52, 43.48], [2.35, 5.84, 43.72], [0.47, 2.76, 42.72], [4.23, 2.29, 42.72], [2.53, 3.87, 41.7], [2.17, 1.18, 41.69], [4.01, 0.86, 40.83], [0.69, 0.86, 40.83], [4.32, 2.72, 39.94], [0.38, 2.33, 39.94], [2.03, 3.98, 39.0], [2.66, 1.06, 39.0], [2.35, 5.84, 38.1], [2.35, 2.52, 38.1], [3.81, 2.84, 37.2], [0.89, 2.21, 37.2], [2.55, 0.55, 36.28], [2.15, 4.5, 36.27], [4.01, 4.18, 35.37], [0.69, 4.18, 35.38], [1.0, 2.72, 34.47], [3.7, 2.32, 34.48], [2.03, 0.66, 33.55], [2.66, 4.38, 33.55], [2.35, 2.52, 32.65], [2.35, 5.84, 32.65], [0.49, 2.84, 31.75], [4.21, 2.21, 31.75], [2.57, 3.89, 30.85], [2.15, 1.17, 30.8], [4.0, 0.86, 29.9], [0.68, 0.86, 29.93], [4.39, 2.71, 29.06], [0.35, 2.35, 29.1], [2.16, 3.87, 28.16], [2.61, 1.06, 28.0], [2.25, 5.75, 27.31], [2.4, 2.55, 26.94], [4.04, 2.5, 26.26], [0.8, 2.07, 26.35]], "relaxed_positions_A": [[6.25, 0.35, 6.7], [5.96, 1.15, 7.51], [5.72, 2.09, 8.38], [4.47, 2.38, 9.33], [3.15, 1.41, 9.56], [4.36, 3.82, 10.19], [2.1, 1.26, 10.15], [5.11, 4.78, 10.33], [1.06, 1.09, 10.7], [5.75, 5.76, 10.51], [0.05, 0.04, 11.59], [5.67, 0.97, 12.52], [0.97, 5.67, 12.52], [4.98, 1.66, 13.21], [1.66, 4.98, 13.21], [4.29, 2.35, 13.9], [2.35, 4.29, 13.9], [3.32, 3.32, 14.87], [2.35, 2.35, 15.83], [4.29, 4.29, 15.83], [1.66, 1.66, 16.53], [4.98, 4.98, 16.53], [0.97, 0.97, 17.22], [5.67, 5.67, 17.22], [0.0, 0.0, 18.19], [5.67, 0.97, 19.15], [0.97, 5.67, 19.15], [4.98, 1.66, 19.85], [1.66, 4.98, 19.85], [4.29, 2.35, 20.54], [2.35, 4.29, 20.54], [3.15, 3.15, 21.47], [2.03, 2.04, 22.08], [3.93, 3.9, 22.77], [1.23, 1.55, 22.83], [4.5, 4.87, 23.2], [0.39, 1.08, 23.56], [5.03, 5.85, 23.68], [6.6, 6.21, 24.16], [1.06, 5.0, 23.61], [1.62, 4.5, 24.59], [2.13, 4.16, 25.62], [5.52, 4.09, 44.5], [5.77, 0.96, 44.5], [5.65, 5.84, 43.48], [5.65, 2.52, 43.71], [3.77, 6.08, 42.72], [0.89, 5.61, 42.72], [5.83, 0.55, 41.69], [5.47, 4.5, 41.69], [0.67, 4.18, 40.82], [3.99, 4.18, 40.83], [0.98, 6.04, 39.93], [3.68, 5.65, 39.93], [5.33, 0.66, 39.0], [5.96, 4.38, 39.0], [5.65, 2.52, 38.1], [5.65, 5.84, 38.1], [0.47, 6.16, 37.2], [4.19, 5.53, 37.2], [5.85, 3.87, 36.27], [5.45, 1.18, 36.27], [0.67, 0.86, 35.37], [3.99, 0.86, 35.37], [4.3, 6.04, 34.47], [0.35, 5.64, 34.47], [5.33, 3.98, 33.54], [5.96, 1.06, 33.54], [5.65, 5.84, 32.64], [5.65, 2.52, 32.64], [3.79, 6.16, 31.74], [0.87, 5.53, 31.74], [5.84, 0.56, 30.81], [5.47, 4.51, 30.77], [0.71, 4.16, 29.93], [3.99, 4.17, 29.91], [0.99, 6.01, 29.04], [3.7, 5.63, 28.99], [5.46, 0.62, 28.13], [6.03, 4.43, 27.84], [5.71, 2.48, 27.27], [5.46, 5.88, 27.07], [0.1, 6.18, 25.84], [3.95, 5.82, 26.28], [2.2, 0.77, 44.5], [2.45, 4.28, 44.5], [2.33, 2.52, 43.48], [2.33, 5.84, 43.71], [0.45, 2.76, 42.72], [4.21, 2.29, 42.72], [2.51, 3.87, 41.69], [2.15, 1.18, 41.69], [3.99, 0.86, 40.82], [0.67, 0.86, 40.83], [4.3, 2.72, 39.93], [0.36, 2.33, 39.93], [2.01, 3.98, 39.0], [2.64, 1.06, 39.0], [2.33, 5.84, 38.1], [2.33, 2.52, 38.1], [3.79, 2.84, 37.2], [0.87, 2.21, 37.2], [2.53, 0.55, 36.27], [2.13, 4.5, 36.27], [3.99, 4.18, 35.37], [0.67, 4.18, 35.37], [0.98, 2.72, 34.47], [3.67, 2.32, 34.47], [2.01, 0.66, 33.54], [2.64, 4.38, 33.54], [2.33, 2.52, 32.64], [2.33, 5.84, 32.64], [0.47, 2.84, 31.74], [4.19, 2.21, 31.74], [2.54, 3.89, 30.85], [2.13, 1.16, 30.79], [3.97, 0.87, 29.88], [0.66, 0.86, 29.9], [4.36, 2.71, 29.05], [0.34, 2.36, 29.09], [2.14, 3.89, 28.14], [2.58, 1.06, 27.98], [2.25, 5.76, 27.27], [2.38, 2.56, 26.91], [4.03, 2.47, 26.25], [0.77, 2.09, 26.33]], "largest_force_eV_per_A": 0.073}, "notes_on_the_results": {"warnings": ["SiC₂N₄'s bare levels, and so the dipole, are those of its partly filled plane, and may be far from a real surface's. So may the line-up, where the crystals hardly bond.", "In the slab of ZrGeO₄, the elements' potentials have shifted from the bulk's by amounts that differ by 0.36 eV, and their mean places its edges.", "The joined cell has rearranged, moving an atom of N in SiC₂N₄ by 2.3 Å, and another search could end elsewhere.", "Alone, the slab of SiC₂N₄ has rearranged, moving an atom of N by 3.4 Å. Its bare levels are that slab's, and the work is measured against it.", "In the joined cell, through much of the slab of SiC₂N₄, some distances between neighbours have changed by about 1.1 Å beyond any strain, so it may no longer have the structure that is named."]}, "run_times": ["structure search with the learned potential PET-MAD and D3 (126 atoms): 554 s on 16 vCPUs (AMD EPYC).", "r²SCAN+rVV10 potentials and edges of a bulk crystal in our DFT code, 2 runs (12 to 14 atoms): 5 to 6 s each on 16 vCPUs (AMD EPYC).", "HSE06 band edges of a bulk crystal in our DFT code, 2 runs (12 to 14 atoms): 7 to 14 s each on 16 vCPUs (AMD EPYC).", "r²SCAN+rVV10 relaxation of a slab in our DFT code, 3 runs (42 to 126 atoms): 130 to 597 s each on 16 vCPUs (Intel Xeon).", "r²SCAN+rVV10 single point of a slab in our DFT code, 3 runs (42 to 126 atoms): 21 to 101 s each on 16 vCPUs (AMD EPYC)."]}